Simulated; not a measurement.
{"reaction": "ScCp2Cl + SiH3N(CH3)2 → Sc(N(CH3)2)Cp2 + SiH3Cl", "what": "Exchange of ligands in the gas: Cl on Sc changes places with N(CH3)2 on the Si of SiH3N(CH3)2.", "abbreviations": {"Cp": "cyclopentadienyl, C5H5"}, "about": "One reaction of two uncharged molecules in the gas. The first is a precursor for atomic layer or chemical vapour deposition, a fragment of one or the product of its earlier exchanges, and the other a co-reactant, etchant, by-product or radical that it may meet. Such reactions run where doses overlap, and are only analogues of those on a surface. The reaction was listed by rule, so the same pair may react faster in another way, and its molecules may never have been made. Each is taken as a monomer, though some, such as BH3 and many of Al's, dimerise. Formulas show which atoms are joined, and no multiple bonds.", "method": {"program": "PySCF 2.15.1, in Gaussian basis sets with density fitting. Elements beyond Kr have scalar-relativistic core potentials, and lighter ones no relativity.", "search": "The learned potential OrbMol-v2 searched each molecule's shapes, conformers and spins. It sought the path from random guesses with the bonds half made, and by drawing the free molecules together, and followed each saddle down on both sides. Isomers of one complex are taken to interconvert freely.", "structures": "The lowest few forms of each molecule and the lowest path's saddles were relaxed in ωB97X-D3(BJ), in def2-TZVP with def2-SVP on C and H. So were that path's intermediates, and the reactants' complex and the deepest one where the potential binds them by over 34 kJ/mol, in one whole spin. That functional also gave the harmonic vibrations (by finite differences), the dipoles, the Mayer bond orders and the Hirshfeld charges, whose free atoms are spherical, spin-restricted Hartree–Fock ones.", "energies": "Single points on those structures in def2-TZVPD, with no counterpoise correction. ωB97M-V is the main method, and each molecule has the spin that is lowest in it. Open shells are unrestricted, and so is a singlet saddle, pair's complex or molecule with a partly filled d shell, where ωB97X-D3(BJ) finds that lower. Those states were tested for stability only in that functional, from which the others start. The d⁰ molecules of Cr, Ru and Os were tested too, unless a doubt says otherwise, but are taken as open shells only where all four functionals prefer that by 8 kJ/mol or more, since exact exchange favours it. Other singlet molecules are restricted and untested. r²SCAN has no exact exchange, and usually puts barriers too low. Spin–orbit coupling is left out, but for the levels of free O, OH and halogen atoms, which are from separate first-order PBE0 runs in our DFT code.", "thermal_terms": "Ideal gases at 1 bar, of rigid rotors with unscaled harmonic vibrations, each in one conformer. The entropy of modes under about 100 cm⁻¹ is damped by Grimme's formula. All the methods share these terms.", "rates": "Transition-state theory from the free reactants over each saddle, with Eckart's tunnelling. That is in series with their meeting, as hard spheres 5 Å across, and with the products' parting, by detailed balance with such a meeting (or for a single product, with its falling apart at kT/h). They're forward rates, in the limit of high pressure, with any complex in a steady state. An error of 10 kJ/mol changes one eightfold at 300 °C. The shared entropies' error can be tenfold too, and isn't in the spread."}, "known_errors": ["Against measurements on small molecules, ωB97M-V missed three of our five marks. Its reaction enthalpies are off by 7 kJ/mol on average (8%) in 27 cases with no transition metal, which passed, and by 20 (24%) in 14 with one, which missed. Its 16 rates of abstraction are off threefold on average, which passed. Its 12 other rates are off twentyfold, and their changes between like cases by 106%, which missed. The worst are its only two of transition metals: Ti(NMe2)4 with NH3 is ten million times too slow, for no known reason, and Fe(CO)4 with H2, which changes spin, 20,000 times too fast. Its 20 activation energies are off by 7 kJ/mol (42%), which missed. In that order CCSD(T), which lacks that Ti case, is off by 6%, 16%, elevenfold, eightfold and 21%. Four more cases have no calculated rate. Nearly all the rates are of silanes and germanes, and none is of Mo, W, Ru, Rh or Ir, nor of an exchange between centres, a silylation, an addition to an oxo or a transfer of O.", "In 47 random cases with a rate, most of them small, a separate search from other random starts gave one over ten times higher in 1 (2%), by 300,000 times, and over ten times lower in 2.", "DFT refines only the potential's lowest saddle for a stage, unless that fails. "], "molecules": {"ScCp2Cl": {"spin": "singlet", "reacting_bonds": ["Sc–Cl 2.37 Å, order 1.00"], "charges_e": ["Sc +0.44"], "dipole_D": 3.62, "symmetry_number": 1}, "SiH3N(CH3)2": {"spin": "singlet", "reacting_bonds": ["Si–N 1.72 Å, order 1.11"], "charges_e": ["Si +0.34"], "dipole_D": 1.06, "symmetry_number": 1}, "Sc(N(CH3)2)Cp2": {"spin": "singlet", "reacting_bonds": ["Sc–N 2.03 Å, order 0.92"], "charges_e": ["Sc +0.46"], "dipole_D": 0.5, "symmetry_number": 2}, "SiH3Cl": {"spin": "singlet", "reacting_bonds": ["Si–Cl 2.05 Å, order 1.13"], "charges_e": ["Si +0.34"], "dipole_D": 1.34, "symmetry_number": 3}}, "reaction_enthalpy_at_298_K_kJ_mol": {"ωB97M-V": 90.4, "PW6B95-D3(BJ)": 87.6, "PBE0-D3(BJ)": 90.6, "r²SCAN-D4": 85.0, "range": "5.6 kJ/mol, 6% of their mean size", "signs": "agree"}, "of_which_zero_point_kJ_mol": -1.0, "ωB97M-V_reaction_free_energy_at_1_bar_kJ_mol": {"100 °C": 105.2, "200 °C": 109.0, "300 °C": 112.8, "400 °C": 116.4}, "paths": [{"whole_spin": "singlet", "tries": 76, "path": "The lowest found. A lower one may exist.", "stages": [{"no_barrier": "On the potential the free products can fall together into the reactants' complex with no barrier. ωB97X-D3(BJ) single points at 22 places on that approach, from +6 to -180 kJ/mol over those molecules in their lowest spins, show none over 4 kJ/mol, though one between two of them wouldn't show, and that functional and basis tend to bind more than ωB97M-V does."}], "lowest_complexes_found": [{"what": "the reactants' complex", "enthalpy_over_the_free_reactants_at_298_K_kJ_mol": {"ωB97M-V": -64.7, "PW6B95-D3(BJ)": -67.6, "PBE0-D3(BJ)": -54.7, "r²SCAN-D4": -54.0, "range": "13.6 kJ/mol, 23% of their mean size", "signs": "agree"}, "entropy_at_298_K_J_mol_K": -222.1, "parting": ["Sc–Cl 2.42 Å, order 0.89", "Si–N 1.80 Å, order 0.84"], "forming": ["Sc–N 2.41 Å, order 0.30", "Si–Cl 3.13 Å, order 0.09"], "charge_on_the_first_reactants_atoms_e": -0.16}]}], "rates": {"no_saddle": "The methods enter only by the reaction's free energy, so their agreement says nothing of the rate's error.", "°C": [100, 200, 300, 400], "log10_rate_constant_cm3_per_molecule_and_s": {"ωB97M-V": [-24.2, -21.5, -19.7, -18.4], "PW6B95-D3(BJ)": [-23.8, -21.2, -19.4, -18.2], "PBE0-D3(BJ)": [-24.3, -21.5, -19.7, -18.4], "r²SCAN-D4": [-23.5, -20.9, -19.2, -18.0], "range": [0.8, 0.6, 0.5, 0.4]}, "ωB97M-V_log10_chance_per_collision": [-14.7, -12.0, -10.3, -9.0], "ωB97M-V_limited_at_300_°C_by": "the products' parting, so this is only a ceiling, and the need to line up can make the real rate far lower"}, "run_times": ["search over shapes, conformers and spins, with the learned potential OrbMol-v2, 3 runs (5 to 22 atoms): 12 to 123 s each on 4 vCPUs (AMD EPYC).", "ωB97X-D3(BJ) relaxations and vibrations, and single points in four functionals, in PySCF (22 atoms): 3,565 s on 8 vCPUs (AMD EPYC).", "ωB97X-D3(BJ) relaxations and vibrations, and single points in four functionals, in PySCF, 2 runs (5 to 13 atoms): 37 to 245 s each on 4 vCPUs (AMD EPYC).", "search over shapes, conformers and spins, with the learned potential OrbMol-v2 (30 atoms): 199 s on 16 vCPUs (AMD EPYC).", "ωB97X-D3(BJ) relaxations and vibrations, and single points in four functionals, in PySCF (30 atoms): 4,056 s on 16 vCPUs (AMD EPYC).", "search for a reaction's path, with the learned potential OrbMol-v2 (35 atoms): 2,860 s on 16 vCPUs (AMD EPYC).", "ωB97X-D3(BJ) single points along a path, in PySCF (35 atoms): 1,484 s on 16 vCPUs (AMD EPYC).", "ωB97X-D3(BJ) relaxation of a complex, its vibrations, and single points in four functionals, in PySCF (35 atoms): 6,731 s on 16 vCPUs (AMD EPYC)."]}